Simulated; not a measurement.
{"formula": "Al3Cm3Si3O12N2", "space_group": "C2", "property": "effective masses", "method": {"name": "r²SCAN without spin–orbit coupling or phonons, as the bare bands' conductivity masses, averaged over each edge's carriers at 300 K", "program": "The DFT code and BoltzTraP2 26.3.1"}, "notes": ["A carrier's mass is the harmonic mean over directions.", "The distance to the next band is the least at one k-point, among the states within 0.1 eV of the edge.", "A density-of-states mass is that of one band with both spins which would hold as many carriers.", "The moments are held in their order, which a real crystal may have lost at 300 K. Another order, even of nearly the same energy, can halve or double a heavy mass.", "Values are capped at 50 mₑ. A heavier mass is only rough, and the interpolation's noise can make it far too light.", "In reality an actinide's 5f bands are much changed by spin–orbit coupling and by correlation, which are left out, so the figures for any edge that is made of them are only a rough guide.", "Coordinates of k are in the reciprocal axes of the conventional cell.", "The remaining notes are on the crystal's structure and ground state.", "Nearly all the compounds of Cm from which the hull is built are copies of like elements' compounds, so a missing competing phase is likelier than usual.", "The gap in r²SCAN is typically 20 to 30% too narrow, by our tests.", "With spin–orbit coupling a gap in r²SCAN is usually too narrow, so it needn't be nearer the real one than the gap without.", "r²SCAN can choose the wrong magnetic order, or give one to a crystal that really has none."], "caution": "Some of these results are doubtful; see the notes after them.", "values": {"electron_mass_mₑ": 14, "electron_masses_by_direction_mₑ": {"along c": 6.5, "along b": 20, "along a": "over 50"}, "electron_density_of_states_mass_mₑ": 8.4, "effective_density_of_conduction_states_at_300_K_per_cm3": 6.1e+20, "conduction_bottom_at": "zone-boundary point k = (1, 0, −0.5)", "distance_to_the_next_conduction_band_of_its_spin_eV": 0.0, "distance_to_the_conduction_bottom_of_the_other_spin_eV": 0.06, "hole_mass_mₑ": 3.3, "hole_masses_by_direction_mₑ": {"at 5° from [10−1]": 2.1, "along b": 3.0, "at 25° from the normal to the ab plane": 12}, "hole_density_of_states_mass_mₑ": 2.1, "effective_density_of_valence_states_at_300_K_per_cm3": 7.9e+19, "valence_top_at": "zone-boundary point k = (1, 0, 0)", "distance_to_the_next_valence_band_of_its_spin_eV": 0.38, "distance_to_the_valence_top_of_the_other_spin_eV": 0.17}, "structure": {"cell": {"a": 13.495, "b": 8.077, "c": 4.877, "beta": 91.07}, "sites": [["Al", "2a", 0, 0, 0], ["Al", "4c", 0.1099, 0.1248, 0.47], ["Cm", "2a", 0, 0.415, 0], ["Cm", "4c", 0.203, 0.7815, 0.008], ["Si", "2b", 0, 0.7359, 0.5], ["Si", "4c", 0.1696, 0.5003, 0.4578], ["O", "4c", 0.0316, 0.1724, 0.7471], ["O", "4c", 0.0608, 0.8457, 0.7349], ["O", "4c", 0.118, 0.9854, 0.195], ["O", "4c", 0.1588, 0.3139, 0.3198], ["O", "4c", 0.1674, 0.4867, 0.7905], ["O", "4c", 0.2253, 0.0719, 0.6604], ["N", "4c", 0.0803, 0.6182, 0.3129]], "relaxed_in": "r²SCAN", "starting_structure": "a guess, made by putting other elements into another crystal's structure, with its cell estimated from like compounds, by learned potentials and a fit to DFT's volumes"}, "ground_state": {"method": "r²SCAN", "program": "dft", "energy_above_hull_meV_per_atom": 4, "magnetic_order": "ferrimagnetic", "kind_of_order_is_decided_in_this_method": false}, "notes_on_the_results": {"notes": ["Electrons, whose edge lies at the zone-boundary point k = (1, 0, −0.5): 6.46 mₑ along c, 19.6 along b and 200 along a, with a harmonic mean of 14.2. Their density-of-states mass, that of one band with both spins which would hold as many carriers as all their valleys do, is 8.43 mₑ. At the edge's own wavevector, the next band of its spin lies 0.08 eV higher. Among the states within 0.1 eV of the edge, that vertical distance falls to zero. The other spin's edge lies about 0.06 eV higher.", "HSE06 puts the conduction bottom at Γ, so the electrons' masses may differ from these.", "The remaining notes are on the crystal's structure and ground state.", "The magnetic order is undecided, since the lowest states are too close to rank with confidence.", "The gap depends on the order: in r²SCAN and on the same k-points, another state, with opposed spins and no net moment, has a gap that is 0.09 eV wider."], "on_the_method": {"known_error": "We have no test on magnets or on bands as narrow as its electrons' and holes', whose masses depend strongly on the functional, and whose real carriers often hop as small polarons."}}, "run_times": {"this_property": ["r²SCAN single point with band energies, 5 runs (23 atoms, 144 k-points, spin-polarised): from 2.0 min (bands at 57 k-points) to 3.7 min (bands at 320 k-points) on 16 vCPUs (Intel Xeon), summing to 15 min.", "BoltzTraP2, band interpolation and Boltzmann transport (23 atoms, 26 bands, 437 irreducible k-points): 11 s on 4 vCPUs (AMD EPYC).", "Together these used 4.1 vCPU-hours."]}}